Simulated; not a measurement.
{"subject": "Diffusion of Ge along the coincidence interface of Ir(111) with Ti-terminated TiN(111)", "series": ["Solutes and the host's own atoms diffusing along the coincidence interface of Ir(111) with Ti-terminated TiN(111), in which the moving element changes", "Diffusion of Ge along interfaces of Ir (fcc), in which the liner or cap changes"], "method": "Plane-wave PAW r²SCAN, at a cutoff of 570 eV, with no spin–orbit coupling, zero-point energy, tunnelling or entropy. The periodic cell has 187 sites and one defect, 10.9 Å from its images. Its size is fixed, as are the atoms at its second interface, 13.4 Å away through the Ir and 9.4 Å on the other side. The perfect crystal's cell has 108 sites, and meshes that are about as dense. A learned potential proposed the defect's forms and the hops between them, some of several atoms at once, from 4.5 Å into the Ir, where heights are negative, to 1.0 Å beyond the interface. The guest wasn't tried on the sites of the TiN or inside that, where it may lie lower. An optimiser of ours then relaxed on r²SCAN's forces the forms that might be lowest, and the forms and saddles of the lowest routes, aiming at 0.03 eV/Å, on 4 k-points and with a Gaussian smearing of 0.25 eV. Those runs had no spin. It passed by those of the host's hops that the potential, corrected by the case's DFT results, put about 0.3 eV or more under their route's top. Hops in which atoms pass from site to site in a ring round the cell were left out. Each relaxed hop was traced from end to end, in steps that move no atom by more than about 1 Å, so a short one may have no points but its ends and its top. No frequencies were calculated. Each energy is a single point on 25 k-points, with a search for lower electronic states, extrapolated from a smearing of 0.15 eV. There the program solves a few k-points and interpolates to the rest, and the search's trials take a coarser mesh. The other methods are such single points on r²SCAN's deciding structures, on 25 k-points, scaled to their own volume of Ir: PBEsol (480 eV, lengths × 0.9959) and RPBE (480 eV, lengths × 1.011). Lengths, charges and moments are r²SCAN's. A route is a chain of hops that carries Ge on without end, at least partly along the named direction, and its migration barrier is its highest point over that defect's lowest form. A guest and its vacancy or extra atom travel together, within about half the cell's width, so routes on which they part are left out. Each activation energy counts from the lowest state in its own cell, so where the interface binds the mover it can have a higher one than the crystal and still carry more. An activation energy adds the cost of forming that defect from the lowest state of Ge in the same cell, with the host's atoms taken from or given to the perfect crystal.", "known_errors": "In random cases without a gap, a second search, twice as hard and on another potential, changed the easiest direction's value by 0.03 eV on average (2% of the mean value), and by over 0.1 eV in 4 of 32, and the other direction's by 0.02 eV on average (1% of the mean value), and by over 0.1 eV in 3 of 32. In tests, mostly of metals' grain boundaries, a new search in a cell of about twice the area changed the easiest direction's value by 0.15 eV on average (8% of the mean value), and by over 0.1 eV in 7 of 12, and the other direction's by 0.13 eV on average (6% of the mean value), and by over 0.1 eV in 3 of 11. One ordered boundary or interface at 0 K isn't a real one, which is more disordered and has many routes.", "lab_check": "This sort missed its lab check, of activation energies along wires' interfaces. Differences between liners or caps were off by 0.39 eV, or 128% of their measured size. Real liners and caps are often amorphous, and ours are crystals.", "clean_interface": {"method": "r²SCAN", "surface_cells_of_wire_and_partner": [16, 13], "angle_between_their_shortest_lattice_vectors_deg": 13.9, "wire_strain_percent": 0, "partner_principal_strains_percent": [0.8, 0.8], "wire_thickness_A": 13.4, "partner_thickness_A": 9.4, "wire_atoms_in_a_full_layer": 16, "wire_atoms_added_at_the_interface": 0, "wires_outer_layers": [{"atoms": 16, "spacing_from_the_partners_first_layer_A": 2.2}], "pairs_across_the_interface": {"Ir-N": {"shortest_A": 3.36}, "Ir-Ti": {"shortest_A": 2.41, "within_3.61_A": {"pairs_per_nm2": 46.9, "mean_A": 2.88}}}, "work_of_separation_J_m2": 5.85, "work_of_parting_one_layer_within_the_wire_J_m2": 3.65, "found_by": "learned potentials' searches over translations and the number of the wire's atoms, with the lowest forms relaxed in r²SCAN. The orientation and termination were chosen, and the interface was kept sharp."}, "doubts": ["Some of these results are doubtful; see the notes after them."], "in_the_perfect_crystal": [{"defect": "Ge on a site", "searched": {"PET-MAD": {"starts": 5, "forms": 1}, "r²SCAN": {"forms": 1}}, "forms": [{"form": "A", "Ge": {"neighbours_A": {"Ir": [2.72, 2.72, 2.72, 2.72, 2.72, 2.72, 2.72, 2.72, 2.72, 2.72, 2.72, 2.72]}, "next_atom_beyond_those_A": 3.84, "Voronoi_volume_A3": 14.3, "from_the_nearest_Ir_site_A": 0.0, "Bader_charge_e": 0.73}, "over_the_lowest_form_eV": {"r²SCAN": 0.0}}], "lowest_form_over_the_lowest_state_of_Ge_here_eV": {"r²SCAN": 0.0, "PBEsol": 0.0, "RPBE": 0.0}}, {"defect": "Ge in place of Ir, with one Ir vacancy", "searched": {"PET-MAD": {"starts": 20, "forms": 6, "paths": 13}, "r²SCAN": {"forms": 2, "paths": 3}}, "forms": [{"form": "A", "Ge": {"neighbours_A": {"Ir": [2.58, 2.58, 2.58, 2.59, 2.73, 2.73, 2.87, 2.87, 2.87, 2.88, 2.99]}, "next_atom_beyond_those_A": 3.61, "Voronoi_volume_A3": 15.9, "from_the_nearest_Ir_site_A": 0.29, "Bader_charge_e": 0.7}, "emptiest_Ir_site_before_it_was_emptied": {"neighbours_A": {"Ir": [2.72, 2.72, 2.72, 2.72, 2.72, 2.72, 2.72, 2.72, 2.72, 2.72, 2.72, 2.72]}, "next_atom_beyond_those_A": 3.84, "Voronoi_volume_A3": 14.2}, "nearest_atom_to_that_site_now_A": 2.42, "Ge_to_that_A": 2.42, "over_the_lowest_form_eV": {"r²SCAN": 0.0}}, {"form": "B", "Ge": {"neighbours_A": {"Ir": [2.4, 2.4, 2.4, 2.4]}, "next_atom_beyond_those_A": 3.01, "Voronoi_volume_A3": 17.5, "from_the_nearest_Ir_site_A": 1.34, "Bader_charge_e": 0.81}, "emptiest_Ir_site_before_it_was_emptied": {"neighbours_A": {"Ir": [2.72, 2.72, 2.72, 2.72, 2.72, 2.72, 2.72, 2.72, 2.72, 2.72, 2.72, 2.72]}, "next_atom_beyond_those_A": 3.84, "Voronoi_volume_A3": 14.2}, "nearest_atom_to_that_site_now_A": 1.38, "Ge_to_that_A": 1.38, "over_the_lowest_form_eV": {"r²SCAN": 0.13}}], "lowest_form_over_the_lowest_state_of_Ge_here_eV": {"r²SCAN": 1.32, "PBEsol": 1.55, "RPBE": 1.24}, "main_hops": [{"hop": 1, "between_forms": ["A", "B"], "atoms_that_move_A": [["Ge", 1.08]], "Ge_at_the_top": {"neighbours_A": {"Ir": [2.4, 2.4, 2.4, 2.4]}, "next_atom_beyond_those_A": 3.01, "Voronoi_volume_A3": 17.5, "Bader_charge_e": 0.81}, "top": "Its higher end, as no barrier was found between the two.", "top_over_its_two_ends_eV": {"r²SCAN": [0.13, 0.0]}, "top_over_the_lowest_form_eV": {"r²SCAN": 0.13}}, {"hop": 2, "between_forms": ["A", "A"], "atoms_that_move_A": [["Ir", 2.69]], "Ir_at_the_top": {"neighbours_A": {"Ge": [2.34], "Ir": [2.5, 2.5, 2.68, 2.73, 2.73]}, "next_atom_beyond_those_A": 3.26, "Voronoi_volume_A3": 17.9, "Bader_charge_e": -0.09}, "top_over_its_two_ends_eV": {"r²SCAN": [2.17, 2.17]}, "top_over_the_lowest_form_eV": {"r²SCAN": 2.17}}], "lowest_route_in_any_direction": {"hops_in_a_repeat": 5, "repeat_A": 2.72, "highest_hop": 2, "migration_barrier_eV": {"r²SCAN": 2.17, "PBEsol": 2.32, "RPBE": 2.06}}}, {"defect": "Ge as an interstitial, or on a site beside an interstitial Ir atom", "not_calculated": "The learned potential put this defect's forms, and any routes that it found, over 1 eV above another's."}], "at_the_interface": [{"defect": "Ge on a site", "searched": {"PET-MAD": {"starts": 28, "forms": 12}, "r²SCAN": {"forms": 6}}, "forms": [{"form": "A", "Ge": {"height_A": -3.32, "neighbours_A": {"Ir": [2.69, 2.71, 2.71, 2.72, 2.72, 2.72, 2.76, 2.76, 2.77, 2.77, 2.8, 2.82]}, "next_atom_beyond_those_A": 3.8, "Voronoi_volume_A3": 14.6, "from_the_nearest_Ir_site_A": 0.04, "Bader_charge_e": 0.64}, "over_the_lowest_form_eV": {"r²SCAN": 0.0}}, {"form": "B", "Ge": {"height_A": -3.29, "neighbours_A": {"Ir": [2.68, 2.7, 2.71, 2.71, 2.74, 2.75, 2.76, 2.77, 2.79, 2.8, 2.81, 2.82]}, "next_atom_beyond_those_A": 3.75, "Voronoi_volume_A3": 14.7, "from_the_nearest_Ir_site_A": 0.06, "Bader_charge_e": 0.64}, "over_the_lowest_form_eV": {"r²SCAN": 0.04}}, {"form": "C", "Ge": {"height_A": -3.28, "neighbours_A": {"Ir": [2.7, 2.7, 2.72, 2.72, 2.74, 2.76, 2.77, 2.78, 2.79, 2.8, 2.82, 2.82]}, "next_atom_beyond_those_A": 3.79, "Voronoi_volume_A3": 14.8, "from_the_nearest_Ir_site_A": 0.07, "Bader_charge_e": 0.62}, "over_the_lowest_form_eV": {"r²SCAN": 0.05}}], "lowest_form_over_the_lowest_state_of_Ge_here_eV": {"r²SCAN": 0.0, "PBEsol": 0.0, "RPBE": 0.0}}, {"defect": "Ge in place of Ir, with one Ir vacancy", "searched": {"PET-MAD": {"starts": 292, "forms": 269, "paths": 846}, "r²SCAN": {"forms": 55, "paths": 19, "further_tops_looked_at": 25}}, "forms": [{"form": "A", "Ge": {"height_A": -3.03, "neighbours_A": {"Ir": [2.56, 2.61, 2.62, 2.62, 2.75, 2.8, 2.82, 2.89, 2.94, 2.98, 3.03]}, "next_atom_beyond_those_A": 3.58, "Voronoi_volume_A3": 16.3, "from_the_nearest_Ir_site_A": 0.41, "Bader_charge_e": 0.63}, "emptiest_Ir_site_before_it_was_emptied": {"height_A": -1.22, "neighbours_A": {"Ti": [2.41], "Ir": [2.67, 2.67, 2.67, 2.69, 2.69, 2.7, 2.72, 2.73, 2.74]}, "next_atom_beyond_those_A": 3.47, "Voronoi_volume_A3": 14.5}, "nearest_atom_to_that_site_now_A": 2.16, "Ge_to_that_A": 2.27, "over_the_lowest_form_eV": {"r²SCAN": 0.0}}, {"form": "B", "Ge": {"height_A": -3.45, "neighbours_A": {"Ir": [2.53, 2.61, 2.63, 2.69, 2.7, 2.74, 2.76, 2.79, 2.79, 2.82, 2.92]}, "next_atom_beyond_those_A": 3.68, "Voronoi_volume_A3": 15.2, "from_the_nearest_Ir_site_A": 0.09, "Bader_charge_e": 0.65}, "emptiest_Ir_site_before_it_was_emptied": {"height_A": -3.42, "neighbours_A": {"Ir": [2.68, 2.68, 2.68, 2.69, 2.69, 2.69, 2.72, 2.72, 2.72, 2.74, 2.74, 2.74]}, "next_atom_beyond_those_A": 3.82, "Voronoi_volume_A3": 14.0}, "nearest_atom_to_that_site_now_A": 2.49, "Ge_to_that_A": 2.7, "over_the_lowest_form_eV": {"r²SCAN": 0.02}}, {"form": "C", "Ge": {"height_A": -3.26, "neighbours_A": {"Ir": [2.59, 2.6, 2.61, 2.61, 2.74, 2.75, 2.77, 2.78, 2.87, 2.87, 2.9]}, "next_atom_beyond_those_A": 3.73, "Voronoi_volume_A3": 15.5, "from_the_nearest_Ir_site_A": 0.25, "Bader_charge_e": 0.64}, "emptiest_Ir_site_before_it_was_emptied": {"height_A": -1.22, "neighbours_A": {"Ti": [2.41], "Ir": [2.67, 2.67, 2.67, 2.69, 2.69, 2.7, 2.72, 2.73, 2.74]}, "next_atom_beyond_those_A": 3.47, "Voronoi_volume_A3": 14.5}, "nearest_atom_to_that_site_now_A": 2.14, "Ge_to_that_A": 2.46, "over_the_lowest_form_eV": {"r²SCAN": 0.03}}, {"form": "D", "Ge": {"height_A": -3.28, "neighbours_A": {"Ir": [2.63, 2.64, 2.67, 2.68, 2.77, 2.8, 2.8, 2.82, 2.9, 2.91, 2.92]}, "next_atom_beyond_those_A": 3.53, "Voronoi_volume_A3": 16.4, "from_the_nearest_Ir_site_A": 0.23, "Bader_charge_e": 0.61}, "emptiest_Ir_site_before_it_was_emptied": {"height_A": -3.38, "neighbours_A": {"Ir": [2.69, 2.7, 2.7, 2.71, 2.71, 2.72, 2.72, 2.72, 2.74, 2.75, 2.75, 2.76]}, "next_atom_beyond_those_A": 3.77, "Voronoi_volume_A3": 14.3}, "nearest_atom_to_that_site_now_A": 2.49, "Ge_to_that_A": 2.49, "over_the_lowest_form_eV": {"r²SCAN": 0.23}}, {"form": "E", "Ge": {"height_A": -3.24, "neighbours_A": {"Ir": [2.59, 2.6, 2.63, 2.65, 2.75, 2.78, 2.78, 2.79, 2.84, 2.86, 2.89]}, "next_atom_beyond_those_A": 3.74, "Voronoi_volume_A3": 15.6, "from_the_nearest_Ir_site_A": 0.19, "Bader_charge_e": 0.63}, "emptiest_Ir_site_before_it_was_emptied": {"height_A": -1.09, "neighbours_A": {"Ti": [2.52, 2.83], "Ir": [2.65, 2.7, 2.71, 2.73, 2.75, 2.76, 2.76, 2.79, 2.82]}, "next_atom_beyond_those_A": 3.17, "Voronoi_volume_A3": 14.7}, "nearest_atom_to_that_site_now_A": 2.42, "Ge_to_that_A": 2.57, "over_the_lowest_form_eV": {"r²SCAN": 0.7}}], "lowest_form_over_the_lowest_state_of_Ge_here_eV": {"r²SCAN": 1.03, "PBEsol": 1.16, "RPBE": 0.95}, "main_hops": [{"hop": 1, "between_forms": ["one that isn't listed", "one that isn't listed"], "atoms_that_move_A": [["Ir", 2.74]], "Ir_at_the_top": {"height_A": -3.39, "neighbours_A": {"Ge": [2.36], "Ir": [2.53, 2.59, 2.7, 2.78, 2.79]}, "next_atom_beyond_those_A": 3.11, "Voronoi_volume_A3": 18.3, "Bader_charge_e": -0.11}, "top_over_the_lowest_form_eV": {"r²SCAN": 2.26}}, {"hop": 2, "between_forms": ["D", "one that isn't listed"], "atoms_that_move_A": [["Ir", 2.74]], "Ir_at_the_top": {"height_A": -3.39, "neighbours_A": {"Ge": [2.38], "Ir": [2.53, 2.6, 2.73, 2.79, 2.81, 2.88]}, "next_atom_beyond_those_A": 3.21, "Voronoi_volume_A3": 18.1, "Bader_charge_e": -0.11}, "top_over_the_lowest_form_eV": {"r²SCAN": 2.27}}, {"hop": 3, "between_forms": ["one that isn't listed", "one that isn't listed"], "atoms_that_move_A": [["Ir", 2.68]], "Ir_at_the_top": {"height_A": -3.18, "neighbours_A": {"Ge": [2.36], "Ir": [2.5, 2.58, 2.72, 2.73, 2.81]}, "next_atom_beyond_those_A": 3.29, "Voronoi_volume_A3": 18.4, "Bader_charge_e": -0.11}, "top_over_the_lowest_form_eV": {"r²SCAN": 2.31}}, {"hop": 4, "between_forms": ["D", "E"], "atoms_that_move_A": [["Ir", 2.85], ["Ge", 2.36]], "Ge_at_the_top": {"height_A": -3.47, "neighbours_A": {"Ir": [2.43, 2.57, 2.58, 2.61, 2.67, 2.68, 2.71, 2.74, 2.78, 2.85, 2.88]}, "next_atom_beyond_those_A": 3.65, "Voronoi_volume_A3": 14.0, "Bader_charge_e": 0.67}, "top_over_its_two_ends_eV": {"r²SCAN": [2.11, 1.65]}, "top_over_the_lowest_form_eV": {"r²SCAN": 2.34}}], "lowest_route_along_[-101]": {"hops_in_a_repeat": 30, "repeat_A": {"[-101]": 10.87, "[1-21]": 0.0}, "highest_hop": 4, "migration_barrier_eV": {"r²SCAN": 2.34, "PBEsol": 2.57, "RPBE": 2.21}}, "lowest_route_along_[1-21]": {"hops_in_a_repeat": 30, "repeat_A": {"[-101]": 5.44, "[1-21]": 9.42}, "highest_hop": 4, "migration_barrier_eV": {"r²SCAN": 2.34, "PBEsol": 2.57, "RPBE": 2.21}}}, {"defect": "Ge as an interstitial, or on a site beside an interstitial Ir atom", "not_calculated": "The learned potential put this defect's forms, and any routes that it found, over 1 eV above another's."}], "result": {"in the perfect crystal": {"carried_in_r²SCAN_by": "Ge in place of Ir, with one Ir vacancy", "activation_energy_eV": {"r²SCAN": 3.5, "PBEsol": 3.87, "RPBE": 3.3}}, "along [-101]": {"carried_in_r²SCAN_by": "Ge in place of Ir, with one Ir vacancy", "activation_energy_eV": {"r²SCAN": 3.37, "PBEsol": 3.73, "RPBE": 3.17}}, "along [1-21]": {"carried_in_r²SCAN_by": "Ge in place of Ir, with one Ir vacancy", "activation_energy_eV": {"r²SCAN": 3.37, "PBEsol": 3.73, "RPBE": 3.17}}, "segregation_energy_eV_negative_if_bound": {"r²SCAN": -0.24, "PBEsol": -0.24, "RPBE": -0.24}, "easiest_top_over_the_lowest_state_in_the_perfect_crystal_eV": {"r²SCAN": 3.13, "PBEsol": 3.49, "RPBE": 2.92}, "easiest_direction_less_the_perfect_crystal_eV": {"r²SCAN": -0.12, "PBEsol": -0.14, "RPBE": -0.14}, "agreement": "The methods agree on the sign. In r²SCAN, PBEsol and RPBE the activation energy is lower along the interface. They span 0.02 eV, or 14% of the largest.", "with_the_segregation_energy_counted": {"about": "That difference plus the segregation energy is the change in the activation energy of the flux of Ge, while it's dilute and in equilibrium with the perfect crystal. A strongly bound one soon fills its sites, and then gains less.", "easiest_direction_less_the_perfect_crystal_eV": {"r²SCAN": -0.37, "PBEsol": -0.38, "RPBE": -0.38}, "agreement": "The methods agree on the sign. In r²SCAN, PBEsol and RPBE that flux has a lower activation energy along the interface. They span 0.01 eV, or 3% of the largest."}, "log10_rates": {"about": "The common logarithm of (kT/h) exp(−E/kT), per second, with that activation energy as E. The prefactor is assumed, and entropies and correlation are left out, so it may be off by a few powers of ten.", "at_100_C": {"easiest direction": {"r²SCAN": -32.6, "PBEsol": -37.5, "RPBE": -29.9, "spread": 7.6}, "perfect crystal": {"r²SCAN": -34.4, "PBEsol": -39.4, "RPBE": -31.7, "spread": 7.7}}, "at_400_C": {"easiest direction": {"r²SCAN": -12.1, "PBEsol": -14.8, "RPBE": -10.6, "spread": 4.2}, "perfect crystal": {"r²SCAN": -13.1, "PBEsol": -15.8, "RPBE": -11.6, "spread": 4.2}}}}, "structures": {"of": "Ge in place of Ir, with one Ir vacancy, at the interface, relaxed in r²SCAN", "cell_A": [[10.8748, 0.0, 0.0], [-5.4374, 9.4178, 0.0], [5.4374, -3.1393, 22.7769]], "interface_at_z_A": 11.39, "symbols": "N N N N N N N N N N N N N Ti Ti Ti Ti Ti Ti Ti Ti Ti Ti Ti Ti Ti Ir Ir Ir Ir Ir Ir Ir Ir Ir Ir Ir Ir Ir Ir Ir Ir Ti Ti Ti Ti Ti Ti Ti Ti Ti Ti Ti Ti Ti N N N N N N N N N N N N N Ti Ti Ti Ti Ti Ti Ti Ti Ti Ti Ti Ti Ti N N N N N N N N N N N N N Ti Ti Ti Ti Ti Ti Ti Ti Ti Ti Ti Ti Ti Ir Ir Ir Ir Ir Ir Ir Ir Ir Ir Ir Ir Ir Ir Ir Ir Ir Ir Ir Ir Ir Ir Ir Ir Ir Ir Ir Ir Ir Ir Ir Ir Ir Ir Ir Ir Ir Ir Ir Ir Ir Ir Ir Ir Ir Ir Ir Ir Ir Ir Ir Ir Ir Ir Ir Ir Ir Ir Ir Ir Ir Ir Ir Ir Ir Ir Ir Ir Ir Ir Ir Ir Ir Ir Ir Ir Ir Ir Ge", "lowest_form_A": [[10.06, 3.41, 18.51], [12.15, 1.18, 18.54], [2.07, 4.09, 18.52], [14.24, -1.0, 18.51], [4.22, 1.89, 18.58], [4.96, 4.81, 18.58], [-0.0, 6.28, 18.48], [6.3, -0.26, 18.52], [7.12, 2.71, 18.58], [7.94, 5.58, 18.52], [8.32, -2.42, 18.51], [9.21, 0.51, 18.54], [11.26, -1.7, 18.54], [8.82, 2.23, 19.69], [10.87, -0.0, 19.68], [11.68, 2.86, 19.7], [12.95, -2.13, 19.7], [2.96, 0.66, 19.69], [3.66, 3.53, 19.69], [9.62, 5.13, 19.69], [5.07, -1.48, 19.69], [5.98, 1.4, 19.69], [6.66, 4.48, 19.69], [1.62, 5.77, 19.69], [8.0, -0.73, 19.7], [4.53, 6.53, 19.69], [-0.0, 6.28, 21.84], [4.01, -0.76, 21.88], [2.68, 1.65, 21.89], [1.41, 3.98, 21.88], [2.77, 6.32, 21.88], [6.72, -0.77, 21.88], [5.36, 1.6, 22.01], [4.14, 3.97, 22.01], [5.53, 6.27, 21.89], [9.54, -0.8, 21.83], [8.1, 1.49, 21.89], [6.81, 3.85, 22.01], [8.18, 6.21, 21.88], [12.23, -0.75, 21.83], [10.84, 1.55, 21.83], [9.53, 3.86, 21.88], [7.48, 7.18, 12.49], [9.61, 4.91, 12.5], [4.89, -1.46, 12.5], [0.9, 2.86, 12.51], [1.73, 5.84, 12.25], [7.87, -0.7, 12.48], [2.88, 0.7, 12.5], [3.8, 3.65, 12.49], [4.61, 6.55, 12.47], [10.86, -0.02, 12.51], [5.79, 1.46, 12.5], [6.68, 4.28, 12.5], [8.77, 2.1, 12.48], [-1.71, 6.68, 13.62], [0.44, 4.57, 13.57], [1.2, 7.46, 13.57], [2.54, 2.39, 13.67], [3.31, 5.33, 13.6], [9.57, -1.2, 13.63], [4.57, 0.22, 13.66], [5.42, 3.12, 13.7], [6.24, 5.99, 13.67], [12.52, -0.53, 13.65], [7.49, 0.97, 13.67], [8.34, 3.81, 13.68], [10.46, 1.68, 13.65], [7.92, 5.52, 14.85], [10.03, 3.34, 14.86], [0.0, 6.24, 14.78], [12.13, 1.18, 14.88], [2.08, 4.11, 14.81], [2.89, 6.99, 14.8], [3.32, -1.0, 14.86], [4.18, 1.91, 14.86], [5.0, 4.82, 14.86], [11.26, -1.71, 14.86], [6.25, -0.25, 14.84], [7.1, 2.65, 14.86], [9.18, 0.48, 14.86], [9.62, 5.06, 16.07], [11.72, 2.89, 16.08], [1.66, 5.79, 16.05], [2.93, 0.7, 16.1], [3.75, 3.61, 16.1], [4.57, 6.51, 16.08], [5.01, -1.47, 16.07], [5.85, 1.43, 16.11], [6.67, 4.34, 16.11], [12.95, -2.2, 16.09], [7.93, -0.73, 16.08], [8.78, 2.17, 16.1], [10.86, -0.01, 16.09], [8.36, 3.87, 17.34], [10.47, 1.69, 17.32], [0.42, 4.58, 17.32], [12.54, -0.51, 17.32], [2.5, 2.39, 17.33], [3.33, 5.3, 17.33], [9.2, 6.74, 17.32], [4.61, 0.23, 17.34], [5.43, 3.14, 17.37], [6.25, 6.04, 17.33], [6.68, -1.93, 17.32], [7.54, 0.97, 17.33], [9.6, -1.21, 17.31], [-4.07, 8.68, 1.4], [-0.02, 1.57, 1.38], [-1.4, 3.93, 1.41], [-2.71, 6.33, 1.41], [-1.33, 8.68, 1.41], [2.71, 1.58, 1.37], [1.33, 3.91, 1.4], [0.01, 6.29, 1.44], [1.41, 8.62, 1.4], [5.47, 1.58, 1.37], [4.08, 3.91, 1.37], [2.75, 6.25, 1.41], [4.1, 8.63, 1.39], [8.17, 1.57, 1.37], [6.79, 3.95, 1.37], [5.45, 6.3, 1.38], [-2.7, 7.89, 3.62], [1.37, 0.81, 3.6], [-0.0, 3.16, 3.61], [-1.36, 5.52, 3.61], [0.03, 7.88, 3.61], [4.1, 0.82, 3.6], [2.73, 3.16, 3.6], [1.38, 5.5, 3.62], [2.75, 7.86, 3.6], [6.82, 0.8, 3.6], [5.45, 3.16, 3.6], [4.11, 5.5, 3.6], [5.46, 7.87, 3.61], [9.53, 0.8, 3.6], [8.16, 3.15, 3.61], [6.81, 5.52, 3.6], [-1.34, 7.1, 5.81], [2.74, 0.04, 5.82], [1.38, 2.39, 5.84], [0.02, 4.73, 5.81], [1.39, 7.08, 5.81], [5.48, 0.03, 5.82], [4.09, 2.38, 5.83], [2.74, 4.72, 5.81], [4.1, 7.08, 5.81], [8.2, 0.03, 5.82], [6.82, 2.39, 5.83], [5.45, 4.74, 5.82], [6.81, 7.11, 5.83], [10.9, 0.04, 5.82], [9.54, 2.4, 5.83], [8.16, 4.76, 5.82], [0.03, 6.32, 8.01], [4.14, -0.72, 8.03], [2.76, 1.59, 8.04], [2.74, 6.27, 8.02], [6.87, -0.77, 8.02], [5.48, 1.61, 8.04], [4.12, 3.94, 8.04], [5.45, 6.3, 8.05], [9.56, -0.77, 8.04], [8.18, 1.62, 8.05], [6.8, 3.97, 8.04], [8.18, 6.35, 8.02], [12.27, -0.72, 8.05], [10.88, 1.61, 8.04], [9.48, 4.0, 8.04], [0.14, 7.86, 10.2], [4.18, 0.81, 10.33], [2.69, 3.16, 10.32], [4.04, 5.48, 10.28], [2.78, 7.8, 10.26], [6.89, 0.81, 10.3], [5.45, 3.17, 10.36], [6.82, 5.59, 10.32], [5.49, 7.9, 10.34], [9.54, 0.78, 10.36], [8.15, 3.27, 10.32], [-1.31, 5.62, 10.21], [-2.64, 7.96, 10.3], [1.35, 0.86, 10.36], [-0.09, 3.17, 10.35], [1.34, 4.08, 8.36]], "top_of_the_easiest_route_A": [[10.06, 3.41, 18.51], [12.15, 1.18, 18.54], [2.07, 4.09, 18.52], [14.24, -1.0, 18.51], [4.22, 1.89, 18.58], [4.96, 4.81, 18.58], [-0.0, 6.28, 18.48], [6.3, -0.26, 18.52], [7.12, 2.71, 18.58], [7.94, 5.58, 18.52], [8.32, -2.42, 18.51], [9.21, 0.51, 18.54], [11.26, -1.7, 18.54], [8.82, 2.23, 19.69], [10.87, -0.0, 19.68], [11.68, 2.86, 19.7], [12.95, -2.13, 19.7], [2.96, 0.66, 19.69], [3.66, 3.53, 19.69], [9.62, 5.13, 19.69], [5.07, -1.48, 19.69], [5.98, 1.4, 19.69], [6.66, 4.48, 19.69], [1.62, 5.77, 19.69], [8.0, -0.73, 19.7], [4.53, 6.53, 19.69], [-0.0, 6.28, 21.84], [4.01, -0.76, 21.88], [2.68, 1.65, 21.89], [1.41, 3.98, 21.88], [2.77, 6.32, 21.88], [6.72, -0.77, 21.88], [5.36, 1.6, 22.01], [4.14, 3.97, 22.01], [5.53, 6.27, 21.89], [9.54, -0.8, 21.83], [8.1, 1.49, 21.89], [6.81, 3.85, 22.01], [8.18, 6.21, 21.88], [12.23, -0.75, 21.83], [10.84, 1.55, 21.83], [9.53, 3.86, 21.88], [7.52, 7.19, 12.45], [9.69, 4.94, 12.49], [4.96, -1.46, 12.49], [0.9, 2.87, 12.52], [1.82, 5.85, 12.5], [7.97, -0.67, 12.5], [2.9, 0.75, 12.34], [3.82, 3.64, 12.5], [4.66, 6.54, 12.48], [10.9, -0.01, 12.53], [5.89, 1.5, 12.48], [6.72, 4.29, 12.5], [8.83, 2.15, 12.51], [-1.67, 6.71, 13.61], [0.5, 4.59, 13.63], [1.25, 7.51, 13.61], [2.56, 2.39, 13.66], [3.39, 5.32, 13.69], [9.62, -1.2, 13.66], [4.61, 0.25, 13.55], [5.46, 3.14, 13.7], [6.28, 6.01, 13.67], [12.58, -0.5, 13.61], [7.54, 1.0, 13.68], [8.39, 3.85, 13.67], [10.5, 1.68, 13.67], [7.96, 5.55, 14.84], [10.07, 3.38, 14.87], [0.02, 6.27, 14.81], [12.17, 1.19, 14.86], [2.12, 4.1, 14.86], [2.94, 7.02, 14.86], [3.36, -0.96, 14.81], [4.2, 1.91, 14.83], [5.03, 4.82, 14.86], [11.3, -1.7, 14.86], [6.27, -0.23, 14.83], [7.13, 2.67, 14.87], [9.22, 0.5, 14.88], [9.63, 5.07, 16.08], [11.74, 2.89, 16.09], [1.68, 5.79, 16.08], [2.95, 0.7, 16.08], [3.78, 3.61, 16.11], [4.6, 6.52, 16.1], [5.02, -1.45, 16.06], [5.86, 1.45, 16.1], [6.7, 4.35, 16.11], [12.97, -2.18, 16.08], [7.95, -0.71, 16.08], [8.8, 2.18, 16.1], [10.89, -0.0, 16.09], [8.37, 3.88, 17.34], [10.48, 1.69, 17.32], [0.43, 4.59, 17.33], [12.56, -0.5, 17.31], [2.52, 2.39, 17.32], [3.34, 5.31, 17.34], [9.2, 6.75, 17.32], [4.62, 0.23, 17.33], [5.44, 3.13, 17.37], [6.26, 6.04, 17.33], [6.69, -1.92, 17.32], [7.55, 0.97, 17.33], [9.62, -1.2, 17.32], [-4.1, 8.66, 1.38], [-0.03, 1.56, 1.38], [-1.41, 3.93, 1.41], [-2.74, 6.33, 1.41], [-1.36, 8.67, 1.4], [2.69, 1.57, 1.37], [1.31, 3.9, 1.4], [-0.01, 6.28, 1.44], [1.38, 8.61, 1.4], [5.44, 1.57, 1.37], [4.05, 3.9, 1.37], [2.72, 6.24, 1.41], [4.08, 8.62, 1.38], [8.14, 1.55, 1.37], [6.76, 3.94, 1.38], [5.42, 6.29, 1.37], [-2.75, 7.87, 3.61], [1.32, 0.8, 3.59], [-0.05, 3.13, 3.6], [-1.4, 5.49, 3.6], [-0.02, 7.86, 3.61], [4.05, 0.8, 3.6], [2.69, 3.13, 3.6], [1.33, 5.48, 3.62], [2.7, 7.84, 3.6], [6.78, 0.79, 3.58], [5.41, 3.14, 3.6], [4.06, 5.48, 3.61], [5.41, 7.86, 3.6], [9.48, 0.78, 3.59], [8.11, 3.14, 3.59], [6.76, 5.5, 3.61], [-1.42, 7.07, 5.78], [2.67, 0.03, 5.83], [1.32, 2.34, 5.83], [-0.05, 4.7, 5.8], [1.33, 7.06, 5.8], [5.41, 0.02, 5.81], [4.03, 2.34, 5.82], [2.67, 4.66, 5.84], [4.04, 7.06, 5.83], [8.13, 0.01, 5.81], [6.76, 2.37, 5.81], [5.38, 4.7, 5.83], [6.74, 7.1, 5.82], [10.85, 0.02, 5.83], [9.47, 2.37, 5.81], [8.1, 4.72, 5.81], [-0.05, 6.25, 7.96], [1.27, 3.88, 8.01], [2.66, 6.21, 8.02], [6.84, -0.78, 8.01], [5.5, 1.61, 8.01], [3.98, 3.82, 8.06], [5.36, 6.26, 8.05], [9.5, -0.8, 8.04], [8.13, 1.58, 8.04], [6.72, 3.93, 8.03], [8.05, 6.3, 7.99], [12.18, -0.7, 8.07], [10.8, 1.6, 8.03], [9.42, 3.96, 8.03], [1.19, 5.48, 10.2], [0.0, 7.84, 10.17], [3.28, 1.05, 9.05], [2.55, 3.13, 10.41], [3.94, 5.43, 10.31], [2.68, 7.77, 10.28], [6.75, 0.74, 10.31], [5.33, 3.12, 10.34], [6.68, 5.57, 10.32], [5.37, 7.88, 10.37], [9.37, 0.76, 10.39], [8.04, 3.2, 10.33], [-1.48, 5.65, 10.2], [-2.72, 8.04, 10.24], [1.11, 0.84, 10.42], [-0.17, 3.16, 10.3], [4.17, -0.91, 7.92]]}, "notes_on_the_results": {"doubts": ["For Ge in place of Ir, with one Ir vacancy, at the interface: the host can rebuild around it into a structure that is 0.80 eV lower in r²SCAN, at the relaxations' settings. That was set aside, so its forms here are only metastable, and a route through rebuilt ones might have a lower top."]}, "run_times": ["search for forms and paths on the learned potential PET-MAD, 23 runs (107 to 187 atoms): 3 to 2,454 s each on 8 vCPUs (AMD EPYC, Intel Xeon).", "search for forms and paths on the learned potential PET-MAD, 2 runs (186 to 188 atoms): 5,915 to 9,796 s each on 16 vCPUs (Intel Xeon).", "force constants on the learned potential PET-MAD, from which DFT's optimiser starts, 26 runs (186 to 187 atoms): 64 to 456 s each on 8 vCPUs (AMD EPYC, Intel Xeon).", "r²SCAN relaxations of forms, paths and saddles in the DFT code, 27 runs (186 to 187 atoms): 22 to 239 s each on one H100.", "r²SCAN single point, with a search for lower electronic states, in the DFT code, 16 runs (107 to 187 atoms): 42 to 113 s each on one H100.", "PBEsol stresses of the perfect crystal, for its lattice, in the DFT code (1 atoms): 5 s on 16 vCPUs (AMD EPYC).", "PBEsol single point, with a search for lower electronic states, in the DFT code, 9 runs (107 to 187 atoms): 22 to 49 s each on one H100.", "RPBE stresses of the perfect crystal, for its lattice, in the DFT code (1 atoms): 5 s on 16 vCPUs (AMD EPYC).", "RPBE single point, with a search for lower electronic states, in the DFT code, 9 runs (107 to 187 atoms): 24 to 60 s each on one H100.", "r²SCAN single point, with a search for lower electronic states, in the DFT code, 2 runs (108 to 187 atoms): 49 to 126 s each on one H200.", "PBEsol single point, with a search for lower electronic states, in the DFT code, 2 runs (108 to 187 atoms): 20 to 70 s each on one H200.", "RPBE single point, with a search for lower electronic states, in the DFT code, 2 runs (108 to 187 atoms): 27 to 78 s each on one H200.", "r²SCAN relaxations of forms, paths and saddles in the DFT code, 6 runs (107 to 108 atoms): 251 to 1,786 s each on 8 vCPUs (AMD EPYC 9755)."]}